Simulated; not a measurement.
{"material": "Fd-3m Bi₂Ru₂O₇(111) on R-3m Bi₂Te₂Se(0001)", "family": "metals on semiconductors and insulators", "design": {"substrate": "Bi2Te2Se", "film": "Bi2Ru2O7", "fit": 1}, "method": "One abrupt interface between two stoichiometric slabs in vacuum, at 0 K, with the film strained to the substrate. Indices are on the axes of each space group's standard setting. Each crystal was relaxed beforehand in r²SCAN+rVV10 in VASP. The learned potential PET-MAD ranked its faces and endings, and with D3 chose the arrangement, and but for magnetic metals and some other magnets set the film's thinning and inner displacements and each slab's far face, which DFT holds as they are. r²SCAN+rVV10 in our DFT code (PAW, 480 eV, dipole correction) relaxed up to 6 Å on each side of the interface, and the same atoms of each slab alone, for up to three pairs of endings. The values are those of the pair with the highest work of separation less the cost of its two cuts, which is the potential's less what the bare slabs gain in DFT. Band edges are those of the unstrained bulk crystals in HSE06, plus any spin–orbit shift, lined up by the atoms' potentials in each slab's middle, and followed to the interface along any field there. The spin–orbit shifts of Bi₂Te₂Se are HSE06's own, on that build. They're how far the whole zone's edges move, against the mean potential, when the coupling is turned on.", "check_against_measurements": {"summary": "The barriers were compared with published measurements on 249 pairs, whatever face was measured and with a pair's two barriers related by its measured gap, and were 0.45 eV off for electrons and 0.53 for holes (root mean square), with the largest misses on wide gaps. Their differences between two substrates under one metal beat predicting none, though for electrons only narrowly without the gaps of over 5 eV, but those between two metals on one substrate didn't: they were 0.44 eV off against 0.38, though 70% of those measured at 0.2 eV or more had the right sign. The works were compared with those of 62 pairs, mostly from liquid drops on ceramics or glass and then raised by 28% (the median by which the solid metals' calculated surface energies exceed their liquids' measured surface tensions), and were 0.76 J/m² too high on average, most of all on nitrides, SiC and diamond, and their differences were worse than predicting none (1.04 against 0.54 J/m²). The dipole is unchecked. Where two metals' barriers were calculated to differ by 0.65 eV or more, the measured difference was typically a third of that, so a ranking of metals is the calculation's, and may not hold in real contacts. The 25 electron barriers that were calculated at 0.6 eV or less, with 1.5 eV or more for holes, were 0.5 eV too low on average. About a fifth of the library was added after this comparison: most of its magnets, ordered alloys and semimetals, every crystal of over 24 atoms, and those with Pr, Nd or a noble gas. Eleven electron barriers with those metals, seven of them Cr's, were then 0.77 eV off, or 0.43 without Cr on BN, which was 2.2 eV too low. Three more were stopped unfinished.", "properties": {"electron barrier": {"bar": "missed, with an error in a change of substrate of 0.63 eV, against a bar of 0.40 and 1.31 for predicting no change", "least_change_taken_as_resolved": "0.65 eV"}, "hole barrier": {"bar": "missed, with an error in a change of substrate of 0.80 eV, against a bar of 0.40 and 1.71 for predicting no change", "least_change_taken_as_resolved": "0.8 eV"}}, "failed": {"a barrier's change between two metals on one substrate": "an error of 0.44 eV, against a bar of 0.40 and 0.38 for predicting no change", "work of separation": "an error in a change of 1.04 J/m², against a bar of 0.45 and 0.54 for predicting no change"}}, "known_limit": "Against measurements of liquid metals on crystals with a gap, this method's works of separation did worse than predicting no change. They are those of ideal, clean faces, and can be many times the measured ones, above all on diamond, SiC and nitrides. Our DFT code often warns that a k-mesh, which is shifted off Γ, lacks the crystal's symmetry. For 107 bulk crystals with that warning, the HSE06 gaps were within 0.1 eV of VASP's. Its effect on the slabs is untested.", "warnings": ["Nothing tests how far the two crystals would react in time, or whether this interface could be grown. Other faces, endings or oxygen contents can give very different values."], "caution": "Some of these results are doubtful; see the notes after them.", "substrate": {"formula": "Bi2Te2Se", "space_group": "R-3m", "lattice_lengths_A": [4.306, 4.306, 30.945], "face": "(0001)", "cells_in_the_ending": 1, "outer_planes_before_relaxing": "Te, Bi at 1.8 Å", "on_the_relaxed_bare_face": "each element's outermost atom lies at a depth of 0.0 Å for Te, 1.8 Å for Bi and 3.6 Å for Se", "hse06_gap_eV": 0.24, "r2scan_rvv10_gap_without_spin_orbit_coupling_eV": 0.54, "spin_orbit_coupling_included": true, "bare_ionisation_energy_eV": 5.41, "bare_electron_affinity_eV": 5.17}, "film": {"formula": "Bi2Ru2O7", "space_group": "Fd-3m", "lattice_lengths_A": [10.266, 10.266, 10.266], "face": "(111)", "cells_in_the_ending": 1, "outer_planes_before_relaxing": "O₃, BiRu₃ at 0.5 Å, O₃ at 0.9 Å, O₄ at 2.5 Å", "on_the_relaxed_bare_face": "each element's outermost atom lies at a depth of 0.0 Å for O, 0.1 Å for Bi and 0.4 Å for Ru", "note": "The lattice lengths are the unstrained crystal's, and the bare levels the strained film's.", "bare_work_function_eV": 3.71}, "fit": "1 cell of Bi₂Ru₂O₇(111) on 3 of Bi₂Te₂Se(0001), with [10-1] along [10-10], in 48.2 Å² and 89 atoms; the film is strained by +2.8% and +2.8% in the plane and −1.4% along its normal", "values": {"electron_barrier_eV": null, "hole_barrier_eV": null, "work_of_separation_J_per_m2": 0.46, "shortest_distance_across_A": 3.02, "interface_dipole_eV": null}, "standard_errors": {"electron_barrier_eV": null, "hole_barrier_eV": null, "interface_dipole_eV": null}, "definitions": {"electron_barrier_eV": "The substrate's conduction edge less the Fermi level.", "hole_barrier_eV": "The Fermi level less the substrate's valence edge.", "work_of_separation_J_per_m2": "The energy to part the interface into two relaxed slabs, with the film still strained.", "shortest_distance_across_A": "The shortest distance between an atom of the substrate and one of the film.", "interface_dipole_eV": "How far joining raises the film's levels against the substrate's, from where a common vacuum level puts them.", "standard_errors": "Rough allowances for tied endings, a field in a slab, charge in r²SCAN's bands or a semimetal's gap on the k-mesh. They aren't statistical, and leave out the method's own error."}, "search": ["the learned potential PET-MAD, with D3's dispersion, relaxed 32 placings of 2 pairs of endings, and has a work of separation of 0.59 J/m² for this one", "Bi₂Te₂Se ends, before relaxing and in one cell of its face, in Te, Bi at 1.8 Å", "Bi₂Ru₂O₇ ends, before relaxing and in one cell of its face, in O₃, BiRu₃ at 0.5 Å, O₃ at 0.9 Å, O₄ at 2.5 Å"], "other_endings": null, "bonding": "shortest distance across 3.02 Å (O–Te, the film's atom first); contacts within 1.17 times their covalent radii and 0.7 Å of both atoms' shortest: Ru–Te 6.2 per nm² at 3.11–3.23 Å", "structure": {"cell_A": [[0.0, 7.459, 0.0], [-6.459, -3.729, 0.0], [0.0, 0.0, 53.76]], "symbols": "Te Bi Se Bi Te Te Bi Se Bi Te Te Bi Se Bi Te Te Bi Se Bi Te Te Bi Se Bi Te Te Bi Se Bi Te Te Bi Se Bi Te Te Bi Se Bi Te Te Bi Se Bi Te O O O O Bi Bi Bi Ru O O O O O O O Bi Ru Ru Ru O O O O O O O Bi Bi Bi Ru O O O O O O O Bi Ru Ru Ru O O O", "substrate_atoms": 45, "positions_from_the_learned_potential_A": [[-4.3, 0.0, 6.61], [-2.15, 1.25, 8.37], [-4.3, 2.49, 10.22], [-0.0, 0.0, 12.06], [-2.15, 1.24, 13.82], [-4.31, 2.49, 16.92], [-0.0, 0.0, 18.68], [-2.15, 1.24, 20.52], [-4.31, 2.49, 22.37], [-2.15, 3.73, 24.13], [-2.15, 1.24, 27.23], [-4.31, 2.49, 28.99], [-4.42, 0.11, 30.91], [-2.16, 1.21, 32.71], [-4.18, 2.63, 34.44], [-6.45, 3.73, 6.61], [-4.3, -2.48, 8.37], [-6.45, -1.24, 10.22], [-2.15, 3.73, 12.06], [-4.31, -2.49, 13.82], [-6.46, -1.24, 16.92], [-2.15, 3.73, 18.68], [-4.31, -2.49, 20.52], [-0.0, 2.49, 22.37], [-4.31, -0.0, 24.13], [-4.31, -2.49, 27.23], [-0.0, 2.49, 28.99], [-0.05, 7.36, 30.87], [-4.31, -2.49, 32.6], [-6.41, -1.4, 34.39], [-2.14, 3.73, 6.61], [-6.45, 1.25, 8.37], [-2.15, -1.24, 10.22], [-4.31, 0.0, 12.06], [-0.0, 4.97, 13.82], [-2.15, -1.24, 16.92], [-4.31, 0.0, 18.68], [-0.0, 4.97, 20.52], [-2.15, -1.24, 22.37], [-0.0, -0.0, 24.13], [-6.46, 1.24, 27.23], [-2.15, -1.24, 28.99], [-2.03, 3.73, 30.9], [-0.01, 4.95, 32.69], [-2.39, -1.23, 34.49], [-5.49, -0.23, 47.15], [-1.57, 4.93, 46.95], [-5.56, 2.63, 47.0], [-1.69, 0.97, 46.81], [-2.6, 3.08, 46.25], [-2.8, -0.81, 46.02], [-6.22, -3.03, 46.01], [-6.22, 1.03, 46.15], [-3.79, 4.71, 45.34], [-0.81, 6.4, 45.04], [-4.83, 1.09, 44.91], [-0.8, 3.37, 45.04], [-0.51, 1.09, 43.48], [-2.95, 2.61, 43.57], [-2.97, -0.42, 43.66], [-3.9, 4.69, 43.17], [-1.02, 6.76, 43.08], [-0.98, 2.91, 43.09], [-4.3, 1.11, 43.14], [-1.71, 4.83, 42.71], [-5.57, -0.32, 42.57], [-5.55, 2.6, 42.62], [-1.18, -0.39, 41.15], [-3.79, 1.01, 41.24], [-1.23, 2.59, 41.2], [-4.25, 4.89, 40.77], [-5.23, -0.62, 40.33], [-5.49, 3.07, 40.25], [-2.12, 4.76, 39.97], [-2.08, 1.12, 40.2], [-6.39, 1.16, 39.14], [-2.96, 2.66, 39.27], [-0.29, 1.09, 39.27], [-3.01, -0.45, 39.27], [-2.51, 4.81, 37.72], [-5.0, -1.3, 37.48], [-5.16, 3.31, 37.63], [-6.36, 1.52, 37.06], [-3.16, 2.86, 37.36], [-3.19, -0.74, 37.35], [-6.45, -2.52, 37.38], [-3.87, 1.08, 37.08], [-1.22, -0.34, 37.14], [-1.37, 2.45, 37.02]], "relaxed_positions_A": [[-4.3, 0.0, 6.61], [-2.15, 1.25, 8.37], [-4.3, 2.49, 10.22], [0.0, 0.0, 12.06], [-2.15, 1.24, 13.82], [-4.31, 2.49, 16.92], [0.0, 0.0, 18.68], [-2.15, 1.24, 20.52], [-4.31, 2.49, 22.37], [-2.15, 3.73, 24.13], [-2.15, 1.24, 27.23], [-4.31, 2.49, 28.99], [-4.37, 0.09, 30.86], [-2.14, 1.22, 32.75], [-4.22, 2.62, 34.44], [-6.45, 3.73, 6.61], [-4.3, -2.48, 8.37], [-6.45, -1.24, 10.22], [-2.15, 3.73, 12.06], [-4.31, -2.49, 13.82], [-6.46, -1.24, 16.92], [-2.15, 3.73, 18.68], [-4.31, -2.49, 20.52], [0.0, 2.49, 22.37], [-4.31, 0.0, 24.13], [-4.31, -2.49, 27.23], [0.0, 2.49, 28.99], [-0.05, 7.39, 30.85], [-4.29, -2.48, 32.6], [-6.38, -1.35, 34.42], [-2.14, 3.73, 6.61], [-6.45, 1.25, 8.37], [-2.15, -1.24, 10.22], [-4.31, 0.0, 12.06], [0.0, 4.97, 13.82], [-2.15, -1.24, 16.92], [-4.31, 0.0, 18.68], [0.0, 4.97, 20.52], [-2.15, -1.24, 22.37], [0.0, 0.0, 24.13], [-6.46, 1.24, 27.23], [-2.15, -1.24, 28.99], [-2.05, 3.72, 30.86], [0.01, 4.96, 32.65], [-2.34, -1.25, 34.49], [-5.5, -0.22, 47.17], [-1.58, 4.95, 46.98], [-5.57, 2.64, 47.03], [-1.7, 0.99, 46.84], [-2.61, 3.1, 46.27], [-2.81, -0.8, 46.05], [-6.23, -3.02, 46.04], [-6.23, 1.05, 46.18], [-3.8, 4.72, 45.37], [-0.82, 6.42, 45.07], [-4.84, 1.11, 44.94], [-0.81, 3.39, 45.07], [-0.52, 1.11, 43.51], [-2.96, 2.63, 43.6], [-2.98, -0.4, 43.68], [-3.91, 4.7, 43.2], [-1.03, 6.78, 43.11], [-0.99, 2.93, 43.12], [-4.31, 1.12, 43.16], [-1.72, 4.85, 42.74], [-5.58, -0.3, 42.6], [-5.56, 2.62, 42.64], [-1.16, -0.39, 41.18], [-3.82, 1.1, 41.27], [-1.17, 2.6, 41.2], [-4.26, 4.84, 40.8], [-5.36, -0.73, 40.32], [-5.41, 2.98, 40.34], [-2.13, 4.82, 40.03], [-2.08, 1.11, 40.24], [-6.4, 1.13, 39.19], [-2.96, 2.65, 39.3], [-0.3, 1.13, 39.31], [-3.0, -0.44, 39.31], [-2.53, 4.81, 37.79], [-5.05, -1.25, 37.64], [-5.15, 3.31, 37.67], [-6.31, 1.49, 37.12], [-3.15, 2.87, 37.43], [-3.19, -0.74, 37.44], [-6.47, -2.54, 37.42], [-3.88, 1.08, 37.11], [-1.22, -0.37, 37.15], [-1.4, 2.4, 37.06]], "largest_force_eV_per_A": 0.045}, "notes_on_the_results": {"warnings": ["Spin–orbit coupling may close or invert Bi₂Te₂Se's gap, so its edges may be out by a few tenths of an eV.", "The Fermi level has reached r²SCAN's own conduction band, whose carriers hold it back, so the barriers are less sure. The edges are read just behind the relaxed atoms.", "In the joined cell, through much of the slab of Bi₂Ru₂O₇, some distances between neighbours have changed by about 0.4 Å beyond any strain, so it may no longer have the structure that is named.", "The comparison with measurements had no search of the whole zone, and took every spin–orbit shift from r²SCAN, so it doesn't test how the edges of Bi₂Te₂Se are found here."], "why_null": "Values of other_endings, electron_barrier_eV, hole_barrier_eV and interface_dipole_eV that aren't known to be sound are left out."}, "run_times": ["structure search with the learned potential PET-MAD and D3 (89 atoms): 348 s on 16 vCPUs (AMD EPYC).", "r²SCAN+rVV10 potentials and edges of a bulk crystal in our DFT code (5 atoms): 8 s on 16 vCPUs (AMD EPYC).", "HSE06 band edges of a bulk crystal in our DFT code (5 atoms): 10 s on 16 vCPUs (AMD EPYC).", "r²SCAN+rVV10 relaxation of a slab in our DFT code, 5 runs (44 to 89 atoms): 45 to 1,765 s each on 16 vCPUs (AMD EPYC, Intel Xeon).", "r²SCAN+rVV10 single point of a slab in our DFT code, 5 runs (44 to 89 atoms): 100 to 599 s each on 16 vCPUs (Intel Xeon).", "HSE06 band edges of Bi₂Te₂Se, at listed points and over the zone, in our DFT code (5 atoms): 17 s on 16 vCPUs (Intel Xeon).", "HSE06 band edges of Bi₂Te₂Se over the zone, without and with spin–orbit coupling, each started from r²SCAN, in our DFT code (5 atoms): 172 s on 16 vCPUs (Intel Xeon)."]}